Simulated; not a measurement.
{"property": "nucleation of a metal on a surface: a small cluster, flat against heaped", "metal": "Bi", "atoms": 4, "substrate": "bare θ-TaN(0001), ending in Ta", "series": ["Bi clusters on bare θ-TaN(0001), ending in Ta, by the number of atoms", "Clusters of 4 atoms on bare θ-TaN(0001), ending in Ta, by the metal", "Clusters of 4 Bi atoms, by the substrate"], "slab": "The slab was cut from the bulk crystal, with 7 atomic layers, and Ta outermost on both sides. The lowest 3 are held at the bulk's places. Its cell has 84 atoms. θ-TaN has the structure of WC, and isn't the usual hexagonal phase, ε. Barrier films are mostly cubic or amorphous.", "method": "Plane-wave PAW DFT, with a dipole correction, a 3×3 k-mesh and 0.15 eV of Gaussian smearing, from which the energies are extrapolated to none. PBEsol (cutoff 510 eV) chose the structures. r²SCAN+rVV10 (510 eV) and RPBE (510 eV) relaxed those again wherever they give a value, with no wider search. All are on r²SCAN+rVV10's lattice. In the DFT code each final energy had a search for lower electronic states with collinear spins, which doesn't try every magnetic order. There is no spin–orbit, zero-point or thermal term, and no vibrations were calculated. The free atom is in each method's lowest state, which needn't be the real atom's.", "search": "The learned potentials PET-MAD-S v1.6.0 and PET-OMat-S v1.0.0 (with D3) and a third one relaxed 450 random, grown and altered starts, and any that split or came within 4.3 Å of its periodic image was dropped. PBEsol at 450 eV on a 2×2 k-mesh shifted off Γ began to relax 12 of their low structures, and went on with 5, of which 2 had the full settings. A potential also chose some of the relaxations' steps, but every structure here ends on DFT's own forces (at most 0.06 eV/Å, or 0.08 in the other relaxed methods).", "definitions": "A cluster is heaped if an atom sits on top of others, or stands over 1.2 Å above one and clearly further from the slab, so an upright one counts. Any other is called flat, and can be tilted, puckered or even three-dimensional. Either may be a saddle. One under which a bond of the slab has parted counts apart, as reacted. Reactions, alloying and defects weren't searched for. But for their difference, the energies are of the lower of flat and heaped, and a positive binding is a gain.", "known_errors": "This method missed our own marks against measurements. In r²SCAN+rVV10, dimers' binding on metals had a median error of 47% (0.09 eV; always guessing the measured median gives 34%), too strong in 6 of 14, with the right sign in 10 of 11 changes over 0.1 eV. Lone atoms' binding, nearly all on metals, had a median error of 26% (0.53 eV; always guessing the measured median gives 15%), too strong in 21 of 26, with the right sign in 48 of 62 changes over 0.1 eV. Whether the flat cluster of six is the lower gave the observed wetting in 50 of 59 pairs, and wrongly said 'wets' in 9 and 'does not wet' in 0, while guessing that metals alone are wetted gets 50. No nitride, silica or passivated face was among these. A search of twice the effort from another seed, on 25 random pairs of this sort, ended over 0.1 eV lower for 8 of 129 structures and as much higher for 1 (by at most 1.2 eV, or 11% of that one's binding against free atoms). It found 6 forms that the first hadn't, and missed 3. With a denser mesh (and a metal one layer thicker) or a wider sheet, the binding per atom of 12 clusters of four against free atoms moved by at most 0.09 eV (2%). Heaped less flat moved by at most 0.11 eV (10% of its mean size), but for one case whose new search missed the lowest heap, by 2.0 eV.", "doubts": ["Some of these results are doubtful; see the notes after them."], "energies_eV": {"binding per atom, against lone adatoms": {"PBEsol": -0.11, "r²SCAN+rVV10": -0.09, "RPBE": -0.17}, "binding of the last atom, against a lone adatom": {"PBEsol": -0.16, "r²SCAN+rVV10": -0.19, "RPBE": -0.31}, "binding per atom, against free atoms": {"PBEsol": 4.85, "r²SCAN+rVV10": 4.59, "RPBE": 3.89}, "binding against two clusters, of 2 and 2 atoms": {"PBEsol": 0.28, "r²SCAN+rVV10": 0.27, "RPBE": 0.09}}, "agreement_on_the_sign": {"binding per atom, against lone adatoms": "all 3 methods agree"}, "forms_not_found": {"heaped": "Of the heaped structures that PBEsol followed, 3 became flat."}, "structures_in_PBEsol": {"surface_cell_ang": [[10.15, 0.0], [-5.07, 8.79]], "flat": {"shape": "planar", "raised_atoms": 0, "distances_between_neighbours_ang": [3.44, 3.44, 3.45], "each_atom's_nearest_in_the_slab_ang": ["Ta 2.95, Ta 2.96, Ta 2.96", "Ta 2.90, Ta 2.91, Ta 2.94", "Ta 2.90, Ta 2.90, Ta 2.95", "Ta 2.90, Ta 2.91, Ta 2.95"], "heights_over_the_clean_slab's_highest_atom_but_H_ang": [2.45, 2.35, 2.35, 2.35], "largest_move_of_a_slab_atom_but_H_ang": 0.05, "bader_charge_e": -1.27, "atoms'_Hirshfeld_moments_muB": [0.0, 0.0, 0.0, 0.0], "moment_of_the_cell_muB": 0.0, "work_function_eV": 4.43, "binding_within_the_cluster_lifted_off_and_frozen_eV": 3.54, "binding_of_that_frozen_cluster_to_the_slab_eV": 15.85, "distance_to_its_periodic_image_ang": 5.8, "atoms_from_its_middle_ang": ["Bi 0.00 0.00 0.08", "Bi 1.71 -2.98 -0.03", "Bi 1.73 2.99 -0.03", "Bi -3.44 -0.01 -0.03"], "nearest_slab_atoms_ang": ["Ta 3.43 2.92 -2.37", "Ta 0.81 4.43 -2.37", "Ta -4.25 -1.51 -2.37", "Ta 0.81 -4.43 -2.37", "Ta 3.43 -2.92 -2.37", "Ta -4.25 1.51 -2.37", "Ta 0.83 -1.44 -2.37", "Ta -1.66 0.00 -2.37", "Ta 0.83 1.43 -2.37"]}}, "lone_adatom": {"binding_against_the_free_atom_eV": {"PBEsol": 4.96, "r²SCAN+rVV10": 4.68, "RPBE": 4.06}, "in_PBEsol": {"each_atom's_nearest_in_the_slab_ang": ["Ta 2.89, Ta 2.90, Ta 2.91"], "heights_over_the_clean_slab's_highest_atom_but_H_ang": [2.32], "largest_move_of_a_slab_atom_but_H_ang": 0.06, "bader_charge_e": -0.37, "atoms'_Hirshfeld_moments_muB": [0.0], "moment_of_the_cell_muB": 0.0, "work_function_eV": 4.9}}, "free_atom's_unpaired_electrons": {"PBEsol": 3.0, "r²SCAN+rVV10": 3.0, "RPBE": 3.0}, "clean_slab_in_PBEsol": {"work_function_eV": 5.13}, "other_runs": "Those of the lone adatom, the clean slab and the other references are in this pair's record of two atoms, and each smaller cluster's in its own.", "notes_on_the_results": {"doubts": ["With 4 Bi a learned potential gave a lower structure that came too near its periodic image, such as an endless chain, so a larger cell may hold a lower and longer shape.", "The program questioned the state or energy of the flat cluster of 3 in r²SCAN+rVV10 (unconfirmed_state), the flat cluster in r²SCAN+rVV10 (unconfirmed_state) and the clean slab in r²SCAN+rVV10 (lower_energy_magnetic_state, unconfirmed_state).", "The clean slab is magnetic in r²SCAN+rVV10, which may be an artefact, and the energies there include whatever of that magnetism the metal quenches."]}, "run_times": ["relaxations with a learned potential, and not DFT, 4 runs (88 atoms): 1 to 23 s each on one shared H100.", "search for a cluster's structures on the learned potential PET-MAD-S v1.6.0 (88 atoms): 392 s on 8 vCPUs (Intel Xeon).", "search for a cluster's structures on the learned potential PET-OMat-S v1.0.0 (88 atoms): 325 s on 8 vCPUs (Intel Xeon).", "PBEsol points of a first look at a cluster, in the DFT code, 4 runs (88 atoms): 96 to 274 s each on 8 vCPUs (AMD EPYC, AMD EPYC 9755, Intel Xeon).", "PBEsol points of a first look at a cluster (first steps chosen on PET-OMat-S v1.0.0, corrected to them), in the DFT code, 5 runs (88 atoms): 140 to 267 s each on 8 vCPUs (AMD EPYC, AMD EPYC 9755, Intel Xeon).", "PBEsol points of a first look at a cluster (first steps chosen on PET-MAD-S v1.6.0, corrected to them), in the DFT code, 3 runs (88 atoms): 105 to 303 s each on 8 vCPUs (AMD EPYC 9755, Intel Xeon).", "PBEsol points that relax a cluster (first steps chosen on PET-OMat-S v1.0.0, corrected to them), in the DFT code (88 atoms): 627 s on 8 vCPUs (AMD EPYC).", "PBEsol points that relax a cluster, with the search for lower states (first steps chosen on PET-MAD-S v1.6.0, corrected to them), in the DFT code (88 atoms): 696 s on 16 vCPUs (AMD EPYC).", "PBEsol points that relax a cluster, with the search for lower states, in the DFT code (88 atoms): 1,035 s on 16 vCPUs (Intel Xeon 6975P-C).", "r²SCAN+rVV10 points that relax a cluster, with the search for lower states (first steps chosen on PET-MAD-S v1.6.0, corrected to them), in the DFT code (88 atoms): 7,632 s on 16 vCPUs (Intel Xeon).", "RPBE points that relax a cluster, with the search for lower states (first steps chosen on PET-MAD-S v1.6.0, corrected to them), in the DFT code (88 atoms): 3,107 s on 16 vCPUs (Intel Xeon).", "PBEsol single points of a cluster lifted off its slab, with the search for lower states, in the DFT code (4 atoms): 46 s on 8 vCPUs (AMD EPYC 9755)."]}